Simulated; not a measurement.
{"property": "energy of slip along a plane", "host": "C", "host_structure": "diamond-cubic", "slip": "slip by 1/2[1 -1 0] on (1 1 1), in the shuffle set", "condition": "10×10²⁰ free holes per cm³", "series": ["The slip by 1/2[1 -1 0] on (1 1 1), in the shuffle set in diamond-cubic C, by free carriers"], "definition": "It's the generalised stacking-fault energy: the excess over the perfect crystal, for each unit of area, as the crystal above a plane slips on that below. Its highest value is the unstable fault energy, and isn't a dislocation's Peierls barrier. On the straight path the atoms and the cell relax only along the normal. Its second half mirrors its first. On the free path they also relax sideways, at right angles to the vector. No atom relaxes along the vector, and the plane keeps its smallest cell, so a lower route may exist. The carriers have a uniform background of opposite charge in place of dopants, in the neutral crystal's lattice. The smearing weakens their binding, and a deep level can draw only on the carriers of this short cell.", "method": "r²SCAN, with plane waves and PAW, in a leaning periodic cell of 22 atoms with no vacuum, and one slip plane in its 23 Å. The learned potential PET-MAD mapped 99 shifts, up to 0.9 Å to either side of the straight path, in the unstrained neutral crystal. Its lowest route gave the free path's starts. The plane waves faded out smoothly about a cutoff of 390 eV, with Gaussian smearing of 0.1 eV, and energies are taken to zero width. It was relaxed on 15×15×1 k-points, and its energy is on 32×32×2. The DFT code's search for lower electronic states ran on each final structure, and included magnetic ones. HSE06, PBEsol and LDA repeated the highest points as single points on r²SCAN's structures, at 390, 390 and 390 eV. The structures were scaled by 0.998 for PBEsol and 0.992 for LDA, which brings the pure host to that functional's own volume. HSE06 took the coarser mesh, and its energies add r²SCAN's change from that to the finer one. There is no spin–orbit coupling, and no vibration or temperature. Neighbours are listed out to 1.88 Å, or to 1.22 times the nearest one's distance if that is more.", "known_errors": "The energy of slip hasn't been checked against measurements. Cells half as long again moved six curves' tops by 0.3% on average. A search on a wider grid, with about four times the points, found no lower unbroken path for any of 20 curves drawn at random. The effect of strain or of carriers hasn't been checked against measurements.", "geometry_r2SCAN": {"vector_in_the_printed_cells_ang": [1.259, -2.18, 0.0], "its_length_ang": 2.517, "gap_between_the_atomic_planes_ang": 1.541}, "straight_path": {"highest_energy_mJ_per_m2": {"r2SCAN": 8877, "HSE06": 9766, "PBEsol": 9487, "LDA": 9818}, "agreement": "The methods agree on the sign. They span 941, or 10% of their mean size.", "its_share_of_the_vector": 0.5, "steepest_slope_r2SCAN_GPa": 132.35, "curve_r2SCAN": {"share_of_the_vector": [0.1, 0.2, 0.3, 0.4, 0.5], "energy_mJ_per_m2": [786, 3068, 6301, 8629, 8877], "restoring_stress_GPa": [62.16, 116.57, 128.47, 28.18, 0.0], "expansion_along_the_normal_ang": [0.01, 0.04, 0.16, 0.57, 0.81], "largest_moment_muB": [0.0, 0.0, 0.0, 0.37, 0.48], "shortest_distance_across_the_plane_ang": ["C–C 1.56", "C–C 1.65", "C–C 1.87", "C–C 2.44", "C–C 2.78"]}, "at_the_highest_point_r2SCAN": {"on_the_coarser_mesh_mJ_per_m2": 8879, "nearest_inequivalent_atoms": [{"element": "C", "height_ang": -5.29, "neighbours_ang": "3 C at 1.540, 1 C at 1.555", "bader_charge_e": 0.0, "moment_muB": -0.01}, {"element": "C", "height_ang": -3.74, "neighbours_ang": "3 C at 1.534, 1 C at 1.555", "bader_charge_e": 0.01, "moment_muB": -0.02}, {"element": "C", "height_ang": -3.24, "neighbours_ang": "3 C at 1.534, 1 C at 1.631", "bader_charge_e": -0.01, "moment_muB": -0.09}, {"element": "C", "height_ang": -1.61, "neighbours_ang": "3 C at 1.500, 1 C at 1.631", "bader_charge_e": 0.05, "moment_muB": -0.07}, {"element": "C", "height_ang": -1.24, "neighbours_ang": "3 C at 1.500", "bader_charge_e": -0.03, "moment_muB": -0.48}], "cell_ang": [[2.517, 0.0, 0.0], [1.259, 2.18, 0.0], [0.629, 0.363, 23.415]], "atoms_ang": ["C 3.776 2.180 0.330", "C 1.259 0.727 0.843", "C 1.259 0.727 2.385", "C 2.517 1.453 2.897", "C 2.517 1.453 4.441", "C 3.776 2.180 4.950", "C 3.776 2.180 6.505", "C 1.259 0.727 6.996", "C 1.259 0.727 8.627", "C 2.517 1.453 8.999", "C 0.629 0.363 11.480", "C 1.888 1.090 11.852", "C 1.888 1.090 13.483", "C 3.146 1.817 13.975", "C 3.146 1.817 15.529", "C 0.629 0.363 16.038", "C 0.629 0.363 17.583", "C 1.888 1.090 18.094", "C 1.888 1.090 19.637", "C 3.146 1.817 20.149", "C 3.146 1.817 21.691", "C 0.629 0.363 22.204"]}}, "free_path": {"highest_energy_mJ_per_m2": {"r2SCAN": 8620, "HSE06": 9477, "PBEsol": 8732, "LDA": 9012}, "agreement": "The methods agree on the sign. They span 857, or 10% of their mean size.", "its_share_of_the_vector": 0.5, "curve_r2SCAN": {"share_of_the_vector": [0.1, 0.2, 0.3, 0.4, 0.5, 0.6, 0.7, 0.8, 0.9], "energy_mJ_per_m2": [784, 3050, 6244, 8412, 8620, 8412, 6244, 3050, 784], "restoring_stress_GPa": [61.91, 115.46, 126.26, 24.4, 0.0, -24.4, -126.26, -115.45, -61.91], "expansion_along_the_normal_ang": [0.01, 0.04, 0.15, 0.5, 0.64, 0.5, 0.15, 0.04, 0.01], "move_to_the_side_ang": [-0.01, -0.05, -0.11, -0.33, -0.54, -0.33, -0.11, -0.05, -0.01], "largest_moment_muB": [0.0, 0.0, 0.0, 0.33, 0.42, 0.33, 0.0, 0.0, 0.0], "shortest_distance_across_the_plane_ang": ["C–C 1.56", "C–C 1.65", "C–C 1.87", "C–C 2.39", "C–C 2.68", "C–C 2.39", "C–C 1.87", "C–C 1.65", "C–C 1.56"]}, "at_the_highest_point_r2SCAN": {"on_the_coarser_mesh_mJ_per_m2": 8624, "nearest_inequivalent_atoms": [{"element": "C", "height_ang": -5.21, "neighbours_ang": "3 C at 1.540, 1 C at 1.554", "bader_charge_e": 0.0, "moment_muB": -0.01}, {"element": "C", "height_ang": -3.65, "neighbours_ang": "3 C at 1.535, 1 C at 1.554", "bader_charge_e": 0.01, "moment_muB": -0.02}, {"element": "C", "height_ang": -3.16, "neighbours_ang": "3 C at 1.535, 1 C at 1.622", "bader_charge_e": -0.01, "moment_muB": -0.07}, {"element": "C", "height_ang": -1.54, "neighbours_ang": "3 C at 1.503, 1 C at 1.622", "bader_charge_e": 0.05, "moment_muB": -0.06}, {"element": "C", "height_ang": -1.15, "neighbours_ang": "3 C at 1.503", "bader_charge_e": -0.03, "moment_muB": -0.42}], "cell_ang": [[2.517, 0.0, 0.0], [1.259, 2.18, 0.0], [0.161, 0.093, 23.246]], "atoms_ang": ["C 3.948 2.279 0.424", "C 1.430 0.826 0.936", "C 1.430 0.826 2.478", "C 2.689 1.552 2.990", "C 2.689 1.552 4.535", "C 3.948 2.279 5.043", "C 3.947 2.279 6.597", "C 1.430 0.826 7.091", "C 1.426 0.823 8.712", "C 2.683 1.549 9.095", "C 0.339 0.196 11.402", "C 1.596 0.922 11.784", "C 1.592 0.919 13.406", "C 2.850 1.646 13.900", "C 2.850 1.646 15.454", "C 0.333 0.192 15.962", "C 0.333 0.192 17.507", "C 1.592 0.919 18.018", "C 1.592 0.919 19.561", "C 2.850 1.646 20.073", "C 2.850 1.646 21.615", "C 0.333 0.192 22.128"]}}, "perfect_crystal_r2SCAN": {"space_group": "Fd-3m (227)", "unstrained_cell_to_which_the_indices_refer": {"a_ang": 3.56, "b_ang": 3.56, "c_ang": 3.56, "alpha": 90.0, "beta": 90.0, "gamma": 90.0}, "bulk_modulus_at_fixed_shape_and_sites_GPa": 452, "unstrained_gap_eV": 4.36, "atoms": [{"element": "C", "neighbours_ang": "4 C at 1.541", "bader_charge_e": 0.01}]}, "run_times": ["r²SCAN relaxation of the perfect crystal, in the DFT code (2 atoms): 6 s on 8 vCPUs (AMD EPYC).", "a search of paths of slip on the learned potential PET-MAD (12 atoms): 23 s on 16 vCPUs (AMD EPYC).", "r²SCAN single points of the perfect crystal, in the DFT code (22 atoms): 96 s on 8 vCPUs (Intel Xeon).", "r²SCAN relaxations and single points along a slip, in the DFT code, 3 runs (22 atoms): 1,044 to 3,798 s each on 16 vCPUs (AMD EPYC 9755, Intel Xeon, Intel Xeon 6975P-C).", "HSE06 single points on r²SCAN's structures, in the DFT code (22 atoms): 331 s on 16 vCPUs (AMD EPYC 9755).", "PBEsol search for the perfect crystal's volume, in the DFT code (2 atoms): 3 s on 8 vCPUs (AMD EPYC).", "PBEsol single points on r²SCAN's structures, in the DFT code (22 atoms): 139 s on 16 vCPUs (Intel Xeon 6975P-C).", "LDA search for the perfect crystal's volume, in the DFT code (2 atoms): 3 s on 8 vCPUs (AMD EPYC).", "LDA single points on r²SCAN's structures, in the DFT code (22 atoms): 244 s on 16 vCPUs (Intel Xeon Platinum 8259CL)."]}